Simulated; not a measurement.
{"property": "how strain changes a point defect's energies", "host": "wurtzite GaN", "formula": "GaN", "defect": "Ru on a site of Ga", "symbol": "Ru_Ga", "method": "Plane-wave PAW DFT, in a supercell of 300 sites with one k-point at Γ, Gaussian smearing of 0.01 eV and no symmetry, at 0 K and without vibrations, dispersion or spin–orbit coupling. Each charge starts from its own lowest site, structure and spin, which a search of many sites, rebonded shapes and random moves had found in r²SCAN and HSE06, without strain. HSE06 relaxed the atoms to 0.005 eV/Å without strain, and to 0.01 at each strain of the series. DD-r²SCAN and r²SCAN each moved the atoms again, without strain. Each method has its own lattice and elastic constants, and its cutoff's middle is 510 eV in HSE06, 570 eV in DD-r²SCAN and 570 eV in r²SCAN. DD-r²SCAN is a dielectric-dependent global hybrid on r²SCAN, whose 18.4% of exact exchange is the inverse of r²SCAN's optical permittivity. G₀W₀ gives only the slope of the host's gap, on r²SCAN's orbitals and lattice and among 6×6×2 k-points, and warned that its gap or screening isn't converged. Each relaxed cell was searched for lower electronic states, with an open shell's net spin held. A strained one starts from the unstrained structure and magnetic order, so another form may come lower under strain. Dipoles come from the stress less the perfect supercell's, averaged over the defect's own symmetry. Charged formation energies have Kumagai and Oba's correction, with r²SCAN's static permittivity and its slope in the strain. Their dipoles take the band edge's own slope, in place of the program's estimated offset.", "known_error": "Against measurements, and as a share of their mean size, HSE06 missed the volumes of 12 dopants in Si, Ge, GaAs and diamond by 20% on average, the pressure shifts of 16 levels in Si, Ge, GaAs and InP by 19%, and the traceless dipoles of 6 defects in Si and diamond by 26%, with every clear sign right. Most of those levels' shifts are largely the band's own. No other host was checked, and so no oxide or nitride.", "definitions": "Strain and stress are positive in tension. The conventional cell's a lies along x and its b in the plane of x and y, and tensors are listed as xx, yy, zz, yz, xz and xy. The elastic dipole is minus the formation energy's slope in the strain, with the atoms' chemical potentials fixed. The relaxation volume is that energy's slope in the pressure, where 1 Å³ is 6.24 meV/GPa. It's the crystal's change of volume at a fixed number of sites. An atom's listed neighbours are only its nearest, and may leave out bonds that are over about a tenth longer. A charged defect's values depend on where its electrons go, and have the Fermi level tied to the valence band's top unless they name the conduction band. Where a strain splits either edge, dipoles and slopes take its mean, while the series takes the highest valence state and the lowest conduction one. Under biaxial strain the crystal is a film on the named plane with a free face, and under uniaxial stress a bar along the named direction with free sides, both by linear elasticity. Slopes are for the printed orientation under each equivalent plane or direction. The series takes at each sign the one that lowers the energy most, as if the defect could turn. Each charge is oriented and turned by itself, so the difference of two charges' printed slopes needn't be a level's. The values hold only for the printed form and its copies under the host's symmetry. Any form on an unlike site or along an unlike bond (basal instead of along c, or the reverse) wasn't strained, though it can lie close in energy and have slopes of the other sign.", "notes": ["At the charge -1: Another spin lay close in the search, so the spin is uncertain.", "By the search it can also take the charge +2, at which it wasn't strained."], "host_crystal": {"space_group": "P6_3mc", "a_b_c_Å": {"HSE06": [3.185, 3.185, 5.178], "DD-r²SCAN": [3.171, 3.171, 5.157], "r²SCAN": [3.184, 3.184, 5.184]}, "volume_per_atom_Å3": {"HSE06": 11.37, "DD-r²SCAN": 11.23, "r²SCAN": 11.38}, "bulk_modulus_GPa": {"HSE06": 199, "DD-r²SCAN": 209, "r²SCAN": 196}, "elastic_constants_in_HSE06_GPa": {"C11": 368, "C12": 134, "C13": 96, "C33": 402, "C44": 101, "C66": 117}, "band_gap_eV": {"HSE06": 3.22, "DD-r²SCAN": 3.81, "r²SCAN": 2.37}, "gap_under_pressure_meV_per_GPa": {"HSE06": 38.6, "DD-r²SCAN": 37.6, "r²SCAN": 35.7, "G₀W₀": 46.2}, "dipole_to_add_per_unit_charge_for_the_conduction_band_in_HSE06_eV": [5.9, 5.9, 11.2, 0.0, 0.0, 0.0]}, "states": [{"charge": 1, "net_spin_μB": 0, "structure_in_HSE06": {"point_group_within_0.1_Å": "3m", "in_words": "One Ru has 4 N at 1.94 to 1.99 Å, and lies on a site of Ga, which in the perfect crystal has 4 neighbours at a mean 1.95 Å.", "nearest_atoms_Å": ["Ru 0.00 0.00 0.00", "N -1.60 0.93 -0.57", "N 0.00 -1.85 -0.57", "N 1.60 0.93 -0.57", "N 0.00 0.00 1.99"]}, "Bader_charges_and_volumes_in_HSE06": "Ru +1.32 e and 13.4 Å³; the perfect host's Ga +1.69 e and 9.1 Å³; the perfect host's N -1.69 e and 13.7 Å³", "elastic_dipole_eV": {"HSE06": [4.6, 4.6, 0.5, 0.0, 0.0, 0.0], "DD-r²SCAN": [5.2, 5.2, 0.7, 0.0, 0.0, 0.0], "r²SCAN": [5.3, 5.3, 1.0, 0.0, 0.0, 0.0]}, "relaxation_volume_Å3": {"HSE06": 2.6, "DD-r²SCAN": 2.8, "r²SCAN": 3.2}, "relaxation_volume_with_the_Fermi_level_at_the_conduction_band_Å3": {"HSE06": 8.8, "DD-r²SCAN": 8.8, "r²SCAN": 8.9}, "slopes_of_the_formation_energy": {"meV_per_%_of_biaxial_strain": {"(0 0 1)": {"HSE06": -90, "DD-r²SCAN": -99, "r²SCAN": -102}}, "meV_per_%_of_strain_under_uniaxial_stress": {"[1 0 0], [1 1 0], [0 1 0]": {"HSE06": -30, "DD-r²SCAN": -33, "r²SCAN": -34}}}}, {"charge": 0, "net_spin_μB": 1, "structure_in_HSE06": {"point_group_within_0.04_Å": "m", "in_words": "One Ru has 4 N at 2.00 to 2.04 Å, and lies on a site of Ga, which in the perfect crystal has 4 neighbours at a mean 1.95 Å. The largest moments, in μB, are 0.68 on Ru.", "nearest_atoms_Å": ["Ru 0.00 0.00 0.00", "N 1.67 0.96 -0.54", "N 0.10 -1.95 -0.54", "N -1.65 1.06 -0.54", "N 0.03 0.02 2.04"]}, "Bader_charges_and_volumes_in_HSE06": "Ru +1.12 e and 14.7 Å³", "elastic_dipole_eV": {"HSE06": [4.4, 7.5, 0.7, -0.1, -0.2, -2.7], "DD-r²SCAN": [5.2, 8.2, 0.9, -0.1, -0.1, -2.7], "r²SCAN": [4.7, 7.7, 0.9, -0.1, -0.2, -2.6]}, "relaxation_volume_Å3": {"HSE06": 3.4, "DD-r²SCAN": 3.6, "r²SCAN": 3.6}, "slopes_of_the_formation_energy": {"meV_per_%_of_biaxial_strain": {"(0 0 1)": {"HSE06": -115, "DD-r²SCAN": -130, "r²SCAN": -120}}, "meV_per_%_of_strain_under_uniaxial_stress": {"[1 0 0], [1 1 0]": {"HSE06": -19, "DD-r²SCAN": -23, "r²SCAN": -21}, "[0 1 0]": {"HSE06": -80, "DD-r²SCAN": -84, "r²SCAN": -80}}}}, {"charge": -1, "net_spin_μB": 4, "structure_in_HSE06": {"point_group_within_0.04_Å": "m", "in_words": "One Ru has 4 N at 2.13 to 2.15 Å, and lies on a site of Ga, which in the perfect crystal has 4 neighbours at a mean 1.95 Å. The largest moments, in μB, are 2.95 on Ru, 0.14 on N, 0.14 on N and 0.14 on N.", "nearest_atoms_Å": ["Ru 0.00 0.00 0.00", "N 0.02 -0.01 2.13", "N -0.01 2.01 -0.74", "N -1.75 -1.00 -0.74", "N 1.75 -1.01 -0.72"]}, "Bader_charges_and_volumes_in_HSE06": "Ru +0.94 e and 16.4 Å³", "elastic_dipole_eV": {"HSE06": [8.1, 7.4, 11.2, -0.3, 0.5, -0.7], "DD-r²SCAN": [0.0, 0.0, 0.0], "r²SCAN": [7.5, 6.7, 11.3, -0.3, 0.5, -0.7]}, "relaxation_volume_Å3": {"HSE06": 7.2, "DD-r²SCAN": 7.4, "r²SCAN": 6.9}, "relaxation_volume_with_the_Fermi_level_at_the_conduction_band_Å3": {"HSE06": 1.0, "DD-r²SCAN": 1.4, "r²SCAN": 1.2}, "slopes_of_the_formation_energy": {"meV_per_%_of_biaxial_strain": {"(0 0 1)": {"HSE06": -101, "DD-r²SCAN": -112, "r²SCAN": -89}}, "meV_per_%_of_strain_under_uniaxial_stress": {"[1 0 0], [0 1 0]": {"HSE06": -39, "DD-r²SCAN": -38, "r²SCAN": -35}, "[1 1 0]": {"HSE06": -24, "DD-r²SCAN": -38, "r²SCAN": -20}}}}], "levels": [{"transition": "(+1/0)", "above_the_valence_band_eV": {"HSE06": 2.44, "DD-r²SCAN": 2.61, "r²SCAN": 2.01}, "growth_of_its_distance_from_the_valence_band_meV_per_GPa": {"HSE06": 5, "DD-r²SCAN": 5, "r²SCAN": 3}, "growth_of_its_distance_from_the_conduction_band_meV_per_GPa": {"HSE06": 34, "DD-r²SCAN": 33, "r²SCAN": 33}}, {"transition": "(0/-1)", "notes": ["In r²SCAN it lies outside the gap."], "above_the_valence_band_eV": {"HSE06": 3.01, "DD-r²SCAN": 3.09, "r²SCAN": 2.58}, "growth_of_its_distance_from_the_valence_band_meV_per_GPa": {"HSE06": 24, "DD-r²SCAN": 24, "r²SCAN": 21}, "growth_of_its_distance_from_the_conduction_band_meV_per_GPa": {"HSE06": 15, "DD-r²SCAN": 14, "r²SCAN": 15}}], "agreement_of_the_methods": "Each of the defect's volumes and slopes has 3 methods. Of the 17 that aren't close to zero, they agree on every sign, and their range is a median 11% of the largest size. They agree on the order of the charges' volumes.", "series_in_HSE06": {"hydrostatic_pressure": {"volume_change_%": [-1.5, 0.0, 1.5], "pressure_GPa": [3.09, 0.0, -2.88], "band_gap_eV": [3.341, 3.225, 3.11], "charge_+1": {"change_in_formation_energy_meV": [50, 0, -47], "the_same_at_the_conduction_band_meV": [166, 0, -162], "mean_distance_from_Ru_to_its_4_nearest_N_Å": [1.942, 1.949, 1.955]}, "charge_0": {"change_in_formation_energy_meV": [64, 0, -61], "mean_distance_from_Ru_to_its_4_nearest_N_Å": [2.018, 2.025, 2.033]}, "charge_-1": {"change_in_formation_energy_meV": [135, 0, -132], "mean_distance_from_Ru_to_its_4_nearest_N_Å": [2.132, 2.143, 2.153]}, "(+1/0)_above_the_valence_band_eV": [2.457, 2.444, 2.429], "(0/-1)_above_the_valence_band_eV": [3.077, 3.005, 2.934]}, "biaxial_strain_on_(0 0 1)": {"strain_%": [-2.0, -1.0, 0.0, 1.0, 2.0], "stress_GPa": [-9.77, -4.71, 0.0, 4.37, 8.4], "volume_change_per_unit_strain": 1.52, "band_gap_eV": [3.321, 3.282, 3.225, 3.094, 2.944], "rise_of_the_valence_top_beyond_its_mean_slope_meV": [15, 4, 0, 62, 137], "charge_+1": {"change_in_formation_energy_meV": [189, 92, 0, -29, -47], "the_same_at_the_conduction_band_meV": [285, 149, 0, -160, -328], "mean_distance_from_Ru_to_its_4_nearest_N_Å": [1.934, 1.941, 1.949, 1.956, 1.963]}, "charge_0": {"change_in_formation_energy_meV": [224, 114, 0, -116, -233], "mean_distance_from_Ru_to_its_4_nearest_N_Å": [2.007, 2.016, 2.025, 2.035, 2.045]}, "charge_-1": {"change_in_formation_energy_meV": [161, 91, 0, -168, -355], "mean_distance_from_Ru_to_its_4_nearest_N_Å": [2.117, 2.13, 2.143, 2.156, 2.169]}, "(+1/0)_above_the_valence_band_eV": [2.479, 2.465, 2.444, 2.356, 2.258], "(0/-1)_above_the_valence_band_eV": [2.942, 2.983, 3.005, 2.954, 2.883]}, "uniaxial_stress_along_[1 0 0]_unless_another_is_named": {"strain_%": [-1.0, 0.0, 1.0], "stress_GPa": [-3.15, 0.0, 3.02], "volume_change_per_unit_strain": 0.52, "band_gap_eV": [3.206, 3.225, 3.166], "rise_of_the_valence_top_beyond_its_mean_slope_meV": [39, 0, 36], "charge_+1": {"change_in_formation_energy_meV": [69, 0, 4], "the_same_at_the_conduction_band_meV": [50, 0, -55], "mean_distance_from_Ru_to_its_4_nearest_N_Å": [1.946, 1.949, 1.951]}, "charge_0": {"direction": ["[1 0 0]", null, "[0 1 0]"], "change_in_formation_energy_meV": [4, 0, -81], "mean_distance_from_Ru_to_its_4_nearest_N_Å": [2.022, 2.025, 2.029]}, "charge_-1": {"direction": ["[1 1 0]", null, "[1 0 0]"], "change_in_formation_energy_meV": [-18, 0, -79], "mean_distance_from_Ru_to_its_4_nearest_N_Å": [2.138, 2.143, 2.147]}, "(+1/0)_above_the_valence_band_eV": [2.379, 2.444, 2.358], "(0/-1)_above_the_valence_band_eV": [2.984, 3.005, 3.008]}}, "run_times": ["HSE06 relaxation and search for lower states of the perfect supercell, in the DFT code (300 atoms): 44 s on one H100.", "HSE06 relaxation and search for lower states, in the DFT code, 3 runs (300 atoms): 74 to 143 s each on one H200.", "HSE06 relaxations and searches for lower states under strain of the perfect supercell, in the DFT code, 5 runs (300 atoms): 83 to 145 s each on one H200.", "HSE06 relaxations and searches for lower states under strain, in the DFT code, 3 runs (300 atoms): 434 to 826 s each on one H200.", "DD-r²SCAN relaxation and search for lower states of the perfect supercell, in the DFT code (300 atoms): 58 s on one H200.", "DD-r²SCAN relaxation and search for lower states, in the DFT code, 3 runs (300 atoms): 98 to 143 s each on one H200.", "r²SCAN relaxation and search for lower states of the perfect supercell, in the DFT code (300 atoms): 103 s on 32 vCPUs (AMD EPYC).", "r²SCAN relaxation and search for lower states, in the DFT code, 3 runs (300 atoms): 157 to 699 s each on 32 vCPUs (AMD EPYC, Intel Xeon)."]}